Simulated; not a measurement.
{"series": "The 180° wall on (100), with the tetragonal pattern reversed and the polar layers in register, moving so that the threefold oxygens pass through the cations' plane, into the next tetrahedron along c, with Y in place of a cation, with a charge of −1, at (0, 0, 0) of the non-polar parent's cell, in a supercell of 192 sites", "what_changes": "the crystal", "about": "These values are gathered from the members' own records, and the series may have further members that aren't given here. A pair of members is compared in the methods that have both. The methods disagree on it if two put it in opposite orders, each by more than any stated margin, and it's otherwise too close to tell if one is within that margin. Signs are counted likewise. A percentage is null where the mean size is within the margin. Agreement between methods doesn't show that they're right.", "quantities": [{"quantity": "the defect's binding energy to the wall, in eV", "methods_and_checks": ["Plane-wave PAW DFT at 0 K in the DFT code. The structures are r²SCAN+rVV10's, and the other methods are single points on those, scaled to their own lattices. No measured binding energy was found. In cells of 1.5 to 2.25 times the area, those of 54 cases in wurtzites changed on average by 7% of their mean size (one more took another form), three in PbTiO₃ by 27% and nine in HfO₂ by 23%."], "members": [{"member": "HfO₂", "r²SCAN+rVV10": 0.146, "r²SCAN": 0.143, "PBEsol": 0.126, "LDA": 0.134, "HSE06": 0.137}, {"member": "Hf₀.₅Zr₀.₅O₂ (ordered, in planes that alternate along c)", "r²SCAN+rVV10": 0.113, "r²SCAN": 0.111, "PBEsol": 0.101, "LDA": 0.111, "HSE06": 0.111}, {"member": "ZrO₂", "r²SCAN+rVV10": 0.096, "r²SCAN": 0.093, "PBEsol": 0.088, "LDA": 0.098, "HSE06": 0.096}], "agreement": {"margin": 0.02, "all methods": {"on_each_member's_sign": {"agree": 3, "disagree": 0}, "on_each_pair's_order": {"agree": 2, "disagree": 0, "too_close_to_tell": 1}}, "r²SCAN against r²SCAN+rVV10": {"on_each_member's_sign": {"agree": 3, "disagree": 0}, "on_each_pair's_order": {"agree": 2, "disagree": 0, "too_close_to_tell": 1}, "mean_difference": -0.00267, "mean_absolute_difference_as_percent_of_the_mean_size": 2.3, "mean_absolute_difference_in_changes_between_members_as_percent_of_their_mean_size": 2.0}, "PBEsol against r²SCAN+rVV10": {"on_each_member's_sign": {"agree": 3, "disagree": 0}, "on_each_pair's_order": {"agree": 2, "disagree": 0, "too_close_to_tell": 1}, "mean_difference": -0.0133, "mean_absolute_difference_as_percent_of_the_mean_size": 11.3, "mean_absolute_difference_in_changes_between_members_as_percent_of_their_mean_size": 24.0}, "LDA against r²SCAN+rVV10": {"on_each_member's_sign": {"agree": 3, "disagree": 0}, "on_each_pair's_order": {"agree": 2, "disagree": 0, "too_close_to_tell": 1}, "mean_difference": -0.004, "mean_absolute_difference_as_percent_of_the_mean_size": 4.5, "mean_absolute_difference_in_changes_between_members_as_percent_of_their_mean_size": 28.0}, "HSE06 against r²SCAN+rVV10": {"on_each_member's_sign": {"agree": 3, "disagree": 0}, "on_each_pair's_order": {"agree": 2, "disagree": 0, "too_close_to_tell": 1}, "mean_difference": -0.00367, "mean_absolute_difference_as_percent_of_the_mean_size": 3.1, "mean_absolute_difference_in_changes_between_members_as_percent_of_their_mean_size": 18.0}}}, {"quantity": "the barrier of the step through the defect, as the mean of its two directions, less the clean wall's, in eV", "methods_and_checks": ["Plane-wave PAW DFT at 0 K in the DFT code. The structures are r²SCAN+rVV10's, and the other methods are single points on those, scaled to their own lattices. These barriers are for a periodic cell, and none has been checked against a measurement. In AlN eight defects' effects on one changed by 100% of their mean size, on average, in a cell of twice the area."], "members": [{"member": "HfO₂", "r²SCAN+rVV10": 0.031, "r²SCAN": 0.045, "PBEsol": 0.022, "LDA": 0.001, "HSE06": 0.046}, {"member": "Hf₀.₅Zr₀.₅O₂ (ordered, in planes that alternate along c)", "r²SCAN+rVV10": -0.018, "r²SCAN": -0.005, "PBEsol": -0.019, "LDA": -0.044, "HSE06": 0.01}, {"member": "ZrO₂", "r²SCAN+rVV10": 0.02, "r²SCAN": 0.03, "PBEsol": 0.012, "LDA": -0.005, "HSE06": 0.034}], "agreement": {"margin": 0.02, "all methods": {"on_each_member's_sign": {"agree": 0, "disagree": 0, "too_close_to_tell": 3}, "on_each_pair's_order": {"agree": 2, "disagree": 0, "too_close_to_tell": 1}}, "r²SCAN against r²SCAN+rVV10": {"on_each_member's_sign": {"agree": 1, "disagree": 0, "too_close_to_tell": 2}, "on_each_pair's_order": {"agree": 2, "disagree": 0, "too_close_to_tell": 1}, "mean_difference": 0.0123, "mean_absolute_difference_as_percent_of_the_mean_size": 53.6, "mean_absolute_difference_in_changes_between_members_as_percent_of_their_mean_size": 8.2}, "PBEsol against r²SCAN+rVV10": {"on_each_member's_sign": {"agree": 1, "disagree": 0, "too_close_to_tell": 2}, "on_each_pair's_order": {"agree": 2, "disagree": 0, "too_close_to_tell": 1}, "mean_difference": -0.006, "mean_absolute_difference_as_percent_of_the_mean_size": 26.1, "mean_absolute_difference_in_changes_between_members_as_percent_of_their_mean_size": 16.3}, "LDA against r²SCAN+rVV10": {"on_each_member's_sign": {"agree": 0, "disagree": 0, "too_close_to_tell": 3}, "on_each_pair's_order": {"agree": 2, "disagree": 0, "too_close_to_tell": 1}, "mean_difference": -0.027, "mean_absolute_difference_as_percent_of_the_mean_size": 117.4, "mean_absolute_difference_in_changes_between_members_as_percent_of_their_mean_size": 10.2}, "HSE06 against r²SCAN+rVV10": {"on_each_member's_sign": {"agree": 1, "disagree": 0, "too_close_to_tell": 2}, "on_each_pair's_order": {"agree": 2, "disagree": 0, "too_close_to_tell": 1}, "mean_difference": 0.019, "mean_absolute_difference_as_percent_of_the_mean_size": 82.6, "mean_absolute_difference_in_changes_between_members_as_percent_of_their_mean_size": 28.6}}}, {"quantity": "the highest climb to pass the defect, in the harder direction, less the clean wall's barrier, in eV", "methods_and_checks": ["Plane-wave PAW DFT at 0 K in the DFT code. The structures are r²SCAN+rVV10's, and the other methods are single points on those, scaled to their own lattices. These barriers are for a periodic cell, and none has been checked against a measurement. In AlN eight defects' effects on one changed by 100% of their mean size, on average, in a cell of twice the area."], "members": [{"member": "HfO₂", "r²SCAN+rVV10": 0.19, "r²SCAN": 0.185, "PBEsol": 0.168, "LDA": 0.178, "HSE06": 0.177}, {"member": "Hf₀.₅Zr₀.₅O₂ (ordered, in planes that alternate along c)", "r²SCAN+rVV10": 0.149, "r²SCAN": 0.147, "PBEsol": 0.136, "LDA": 0.146, "HSE06": 0.148}, {"member": "ZrO₂", "r²SCAN+rVV10": 0.136, "r²SCAN": 0.133, "PBEsol": 0.128, "LDA": 0.137, "HSE06": 0.137}], "agreement": {"margin": 0.02, "all methods": {"on_each_member's_sign": {"agree": 3, "disagree": 0}, "on_each_pair's_order": {"agree": 2, "disagree": 0, "too_close_to_tell": 1}}, "r²SCAN against r²SCAN+rVV10": {"on_each_member's_sign": {"agree": 3, "disagree": 0}, "on_each_pair's_order": {"agree": 2, "disagree": 0, "too_close_to_tell": 1}, "mean_difference": -0.00333, "mean_absolute_difference_as_percent_of_the_mean_size": 2.1, "mean_absolute_difference_in_changes_between_members_as_percent_of_their_mean_size": 5.6}, "PBEsol against r²SCAN+rVV10": {"on_each_member's_sign": {"agree": 3, "disagree": 0}, "on_each_pair's_order": {"agree": 2, "disagree": 0, "too_close_to_tell": 1}, "mean_difference": -0.0143, "mean_absolute_difference_as_percent_of_the_mean_size": 9.1, "mean_absolute_difference_in_changes_between_members_as_percent_of_their_mean_size": 25.9}, "LDA against r²SCAN+rVV10": {"on_each_member's_sign": {"agree": 3, "disagree": 0}, "on_each_pair's_order": {"agree": 2, "disagree": 0, "too_close_to_tell": 1}, "mean_difference": -0.00467, "mean_absolute_difference_as_percent_of_the_mean_size": 3.4, "mean_absolute_difference_in_changes_between_members_as_percent_of_their_mean_size": 24.1}, "HSE06 against r²SCAN+rVV10": {"on_each_member's_sign": {"agree": 3, "disagree": 0}, "on_each_pair's_order": {"agree": 2, "disagree": 0, "too_close_to_tell": 1}, "mean_difference": -0.00433, "mean_absolute_difference_as_percent_of_the_mean_size": 3.2, "mean_absolute_difference_in_changes_between_members_as_percent_of_their_mean_size": 25.9}}}]}